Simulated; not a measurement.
{"formula": "Mg4B6O13", "space_group": "I-43m", "property": "Raman spectrum", "method": {"name": "harmonic modes at Γ, from force constants, Born charges and Raman tensors by perturbation theory in r²SCAN, with Placzek's formula for a powder's areas at 532 nm and 300 K, off resonance", "program": "The DFT code, with our own scripts for the modes, their symmetries and their areas", "known_error": "In our tests on 40 insulators, half of 110 measured Raman lines were met within 1.4%, and nine in ten within 7%; the line of largest area was the one that is measured strongest in 8 of 10 crystals (whose spectra we took from memory), and no efficiency was set against a measured one."}, "notes": ["Strongest means of largest area. Widths aren't calculated, and a narrow line may stand taller.", "Only a few kinds of bond are examined in naming a mode's motion, so it may also stretch others.", "Stability away from Γ wasn't calculated.", "The remaining notes are on the crystal's structure and ground state.", "The gap in r²SCAN is typically 20 to 30% too narrow, by our tests."], "structure": {"cell": {"a": 7.48}, "sites": [["Mg", "8c", 0.1552, 0.1552, 0.1552], ["B", "12d", 0.25, 0.5, 0], ["O", "2a", 0, 0, 0], ["O", "24g", 0.1408, 0.1408, 0.4164]], "relaxed_in": "r²SCAN", "starting_structure": "a guess, made by putting other elements into another crystal's structure, and relaxing or resizing it with learned potentials"}, "values": {"lines_allowed_by_symmetry": 18, "strongest_line_cm-1": 466, "strongest_line_percent_of_area": 29, "strongest_line_efficiency_1e-9_per_cm_per_sr": 3.6, "total_efficiency_1e-9_per_cm_per_sr": 12, "lines": [{"frequency_cm-1": 204, "symmetry": "T2", "area_percent_of_strongest": 34, "kinetic_energy_and_motion": "O 75%, Mg 21%"}, {"frequency_cm-1": 296, "symmetry": "T2", "area_percent_of_strongest": "<1", "kinetic_energy_and_motion": "O 52%, Mg 44%"}, {"frequency_cm-1": 314, "symmetry": "E", "area_percent_of_strongest": "<1", "kinetic_energy_and_motion": "Mg 94%"}, {"frequency_cm-1": 336, "symmetry": "T2", "area_percent_of_strongest": 10, "kinetic_energy_and_motion": "Mg 54%, O 41%"}, {"frequency_cm-1": 348, "symmetry": "A1", "area_percent_of_strongest": 25, "kinetic_energy_and_motion": "O 59%, Mg 41%"}, {"frequency_cm-1": 418, "symmetry": "E", "area_percent_of_strongest": 2, "kinetic_energy_and_motion": "O 90%"}, {"frequency_cm-1": 466, "symmetry": "T2", "area_percent_of_strongest": 100, "kinetic_energy_and_motion": "O 83%"}, {"frequency_cm-1": 478, "symmetry": "A1", "area_percent_of_strongest": 45, "kinetic_energy_and_motion": "Mg 51%, O 49%"}, {"frequency_cm-1": 514, "symmetry": "T2", "area_percent_of_strongest": "<1", "kinetic_energy_and_motion": "O 66%, Mg 29%"}, {"frequency_cm-1": 663, "symmetry": "T2", "area_percent_of_strongest": "<1", "kinetic_energy_and_motion": "O 73%, B 17%"}, {"frequency_cm-1": 724, "symmetry": "T2", "area_percent_of_strongest": 7, "kinetic_energy_and_motion": "O 68%, B 30%"}, {"frequency_cm-1": 734, "symmetry": "A1", "area_percent_of_strongest": 18, "kinetic_energy_and_motion": "O 92%"}, {"frequency_cm-1": 740, "symmetry": "E", "area_percent_of_strongest": 7, "kinetic_energy_and_motion": "O 95%"}, {"frequency_cm-1": 848, "symmetry": "E", "area_percent_of_strongest": 16, "kinetic_energy_and_motion": "O 61%, B 39%"}, {"frequency_cm-1": 897, "symmetry": "T2", "area_percent_of_strongest": 16, "kinetic_energy_and_motion": "B 51%, O 49%; stretches B–O"}, {"frequency_cm-1": 1050, "symmetry": "T2", "area_percent_of_strongest": "<1", "kinetic_energy_and_motion": "B 83%, O 17%; stretches B–O"}, {"frequency_cm-1": 1089, "symmetry": "T2", "area_percent_of_strongest": 27, "kinetic_energy_and_motion": "B 81%, O 19%; stretches B–O"}, {"frequency_cm-1": 1098, "symmetry": "E", "area_percent_of_strongest": 34, "kinetic_energy_and_motion": "B 51%, O 48%; stretches B–O"}], "optical_modes_by_where_symmetry_allows_them": {"Raman": "3A1 + 5E", "Raman and infrared": "10T2", "neither Raman nor infrared": "2A2 + 7T1"}, "mean_electronic_permittivity": 2.71}, "ground_state": {"method": "r²SCAN", "program": "dft", "energy_above_hull_meV_per_atom": 19, "magnetic_order": "none"}, "notes_on_the_results": {"notes": ["For the three strongest lines, the sites with at least 15% of the kinetic energy are: O1 (48%) and O2 (35%) in the T2 line at 466 cm⁻¹; Mg (51%) and O2 (49%) in the A1 line at 478 cm⁻¹; B (51%) and O2 (48%) in the E line at 1098 cm⁻¹. An element's sites are numbered in the structure's order.", "Polar modes are given at their transverse frequencies, with only the Raman area that is scattered within about 15 cm⁻¹ of those. Their longitudinal and oblique waves scatter at other frequencies, up to 1194 cm⁻¹, and are left out of the lines, the total and the shares."]}, "run_times": {"this_property": ["r²SCAN DFPT Γ-point phonons, permittivity and Born charges with their ground state (23 atoms, 4×4×4 k-mesh, further k-points of its own for the field's response): 23 s on 16 vCPUs (Intel Xeon).", "r²SCAN DFPT Raman tensors and χ⁽²⁾ with their ground state (23 atoms, 3×3×3 k-mesh, further k-points of its own for the field's response): 25 s on 16 vCPUs (Intel Xeon).", "Together these used 13 vCPU-minutes."]}}